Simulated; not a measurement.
{"formula": "Bi3TiTaO9", "space_group": "P2_1", "property": "elastic stiffness", "method": {"name": "r²SCAN, from the stresses under strains of about 1% with the atoms relaxed, at 0 K", "program": "dft", "known_error": "In our tests of r²SCAN on semiconductors and insulators without moments, the bulk modulus was typically 6% from the measured one (167 crystals), and the shear modulus 4%, mostly too high (57)."}, "notes": ["The constants are the independent ones, in Voigt's notation, with x along a and y in the plane of a and b.", "The first three moduli are a polycrystal's, as Hill's means of Reuss's and Voigt's bounds, and they give the sound speeds and the Debye temperature. The hydrostatic bulk modulus is a single crystal's, in the limit of zero pressure. The minimum conductivity is Cahill's estimate of what vibrations alone would carry in the same solid fully disordered, at high temperature, and isn't the crystal's.", "An elastically stable crystal can still have unstable vibrations.", "The values leave out spin–orbit coupling.", "The remaining notes are on the crystal's structure and ground state.", "With spin–orbit coupling a gap in r²SCAN is usually too narrow, so it needn't be nearer the real one than the gap without."], "structure": {"cell": {"a": 5.39, "b": 5.445, "c": 12.974, "beta": 101.76}, "sites": [["Bi", "2a", 0.0257, 0, 0.1004], ["Bi", "2a", 0.2587, 0.0091, 0.501], ["Bi", "2a", 0.428, 0.9932, 0.8985], ["Ti", "2a", 0.3341, 0.5609, 0.6762], ["Ta", "2a", 0.1654, 0.5642, 0.3262], ["O", "2a", 0.0316, 0.5666, 0.1822], ["O", "2a", 0.0321, 0.7985, 0.631], ["O", "2a", 0.0965, 0.2993, 0.6324], ["O", "2a", 0.2395, 0.77, 0.9994], ["O", "2a", 0.2605, 0.2704, 0.9995], ["O", "2a", 0.3236, 0.6019, 0.4973], ["O", "2a", 0.3406, 0.5747, 0.8136], ["O", "2a", 0.3678, 0.8788, 0.3295], ["O", "2a", 0.4702, 0.3763, 0.3309]], "relaxed_in": "r²SCAN", "starting_structure": "a guess, made by putting other elements into another crystal's structure, and relaxing or resizing it with learned potentials"}, "values": {"bulk_modulus_GPa": 77.8, "shear_modulus_GPa": 57.6, "young_modulus_GPa": 139, "poisson_ratio": 0.2, "elastically_stable": true, "elastic_constants_GPa": {"C11": 191, "C12": 16.9, "C13": 61.6, "C22": 156, "C23": 40.0, "C33": 123, "C44": 49.8, "C55": 67.9, "C66": 62.7, "C15": -3.2, "C25": -3.3, "C35": 3.1, "C46": 0.8}, "density_g_per_cm3": 8.91, "hydrostatic_bulk_modulus_GPa": 77.0, "bulk_modulus_bounds_GPa": [77.0, 78.5], "shear_modulus_bounds_GPa": [55.7, 59.5], "universal_anisotropy_index": 0.36, "bulk_over_shear_modulus": 1.35, "young_moduli_along_x_y_z_GPa": [160, 142, 94.9], "linear_compressibilities_along_x_y_z_per_TPa": [3.21, 4.8, 4.97], "longitudinal_sound_speed_km_per_s": 4.17, "transverse_sound_speed_km_per_s": 2.54, "mean_sound_speed_km_per_s": 2.81, "debye_temperature_K": 353, "minimum_lattice_thermal_conductivity_W_per_m_K": 0.92}, "ground_state": {"method": "r²SCAN", "program": "dft", "energy_above_hull_meV_per_atom": 0, "magnetic_order": "none"}, "notes_on_the_results": {"notes": ["The remaining notes are on the crystal's structure and ground state.", "Without spin–orbit coupling, a wide gap in r²SCAN of an oxide of Bi is typically within about 10% of the measured edge of absorption."]}, "run_times": {"this_property": ["r²SCAN relaxation in a fixed cell for the elastic constants, 9 runs (28 atoms, 60 k-points): from 40 s (5 steps) to 2.1 min (9 steps) on 16 vCPUs (AMD EPYC), summing to 13 min."]}}